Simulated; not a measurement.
{"formula": "SrPt4Sb6", "space_group": "C2/c", "property": "plasma frequency and Fermi velocity", "method": {"name": "r²SCAN", "program": "The DFT code and BoltzTraP2 26.3.1", "known_error": "In our tests on 28 metals, its plasma frequencies missed the measured ones by 13% in the median and were mostly too high, most of all in the magnets Fe and FeSn, at 1.7 and 2.6 times the measured."}, "notes": ["The remaining notes are on the crystal's structure and ground state.", "The ground state's band edges weren't searched for again with spin–orbit coupling, so its gap with that may be too wide. The ground state's two gaps alone don't show whether spin–orbit coupling has inverted the bands."], "caution": "Some of these results are doubtful; see the notes after them.", "values": {"plasma_frequency_eV": null, "rms_fermi_velocity_1e5_m_per_s": null, "resistivity_times_mean_free_path_1e-16_ohm_m2": null}, "structure": {"cell": {"a": 9.281, "b": 8.968, "c": 12.986, "beta": 91.42}, "sites": [["Sr", "4e", 0, 0.0883, 0.25], ["Pt", "4a", 0, 0, 0], ["Pt", "4b", 0, 0.5, 0], ["Pt", "8f", 0.2174, 0.213, 0.7506], ["Sb", "8f", 0.1226, 0.2455, 0.9402], ["Sb", "8f", 0.124, 0.4828, 0.6881], ["Sb", "8f", 0.2473, 0.3794, 0.439]], "relaxed_in": "r²SCAN", "starting_structure": "a guess, made by putting other elements into another crystal's structure, and relaxing or resizing it with learned potentials"}, "ground_state": {"method": "r²SCAN", "program": "dft", "energy_above_hull_meV_per_atom": 0, "magnetic_order": "none"}, "notes_on_the_results": {"notes": ["BoltzTraP2 interpolated the bands from 2046 irreducible k-points. The sums over the Fermi surface are at 300 K, without spin–orbit coupling. The plasma frequency is Drude's, unscreened. All electrons are taken to have one mean free path λ, which isn't calculated. Correlations that make electrons heavier are left out. The figures below failed a check, so they are only a guide, and aren't given as values.", "The plasma frequency is 0.28 eV at 7° from the normal to the ab plane, 0.20 along b and 0.18 at 7° from a, with a root mean square of 0.22. The root-mean-square velocity is 2.33 × 10⁵ m/s. On their own k-mesh, these sums have 0.008 states per eV and atom at the Fermi level.", "The resistivity times λ is 1700 × 10⁻¹⁶ Ω m² at 4° from the normal to the ab plane, 3100 along b and 3600 at 4° from a, with a harmonic mean of 2500. A product of over 999 isn't given as a value, since it is only rough, and the k-mesh's noise can make it far too low.", "With under 0.02 states per eV and atom at the Fermi level the sums are unsure, since the k-meshes may miss or misjudge such small pockets of carriers. The valence and conduction bands overlap by next to nothing, if at all, so the number of carriers depends strongly on the temperature.", "A plasma frequency under 0.2 eV may be mostly the k-mesh's noise.", "The remaining notes are on the crystal's structure and ground state.", "The ground state's bands, in r²SCAN, touch or overlap only slightly, and that functional can close a real gap."]}, "run_times": {"this_property": ["r²SCAN single point with band energies, 11 runs (22 atoms, 48 k-points): from 29 s (bands at 44 k-points) to 4.2 min (bands at 826 k-points) on 16 vCPUs, summing to 26 min.", "BoltzTraP2, band interpolation and Boltzmann transport, 5 runs (22 atoms, 4 bands): from 2 s (44 irreducible k-points) to 17 s (2,046 irreducible k-points) on 4 vCPUs (AMD EPYC), summing to 27 s.", "Together these used 6.9 vCPU-hours."]}}